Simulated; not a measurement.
{"formula": "Ca2Mg3Si4", "space_group": "C2/m", "property": "orbital make-up of the electronic states", "method": {"name": "r²SCAN, with Löwdin's projections of the states", "program": "our DFT code", "known_error": "In our tests on 61 crystals, our DFT code and VASP agreed within 0.05 eV on a centre and 1 point on a share nine times in ten, but another choice of orbitals often changes a share by 10 to 60% of itself, and typically moves a centre by 0.1 eV, or by 0.3 for an early metal's d and 0.7 for a metal's p."}, "notes": ["Our DFT code projects the states on free atoms' orbitals, made orthogonal by Löwdin's method, and our own script averages over energy, so counts and shares are approximate.", "A shell's centre is the mean energy of the middle 80% of its filled states, over all its element's atoms, and its marks are the means around their 10% and 90% points. Its count includes its share of the bonds, so a formally empty shell has one too.", "Energies are from the Fermi level, and states are counted down to −17 eV. A shell may have gaps between its marks, so its centre is a mean and needn't be a level. Weight in a distant band can pull a mark far out, and the centre too.", "Densities of states are of both spins, and are converged to about 5%, except beside narrow peaks and in dips. Those at the Fermi level are averaged over about 0.1 eV, so beside a steep edge they take in its tail.", "The rest of the states lies in shells that aren't named, such as most elements' outer s, or in no orbital, as between the atoms. Most metals' empty p shells aren't projected on, so their neighbours' counts and shares take in part of that weight.", "The empty d shell of Ca is projected on for the shares, and not for the counts.", "The d shell of Ca is wide enough to take in part of the neighbours' states, so its weight at the Fermi level can be too high."], "values": {"filled_shells": {"Si 3p": {"electrons_per_atom": 3.9, "centre_eV": -3.17, "lower_mark_eV": -6.4, "upper_mark_eV": -1.2}}, "states_at_the_fermi_level_per_eV_per_atom": 0.28, "mean_states_per_eV_per_atom_in_ranges_from_the_fermi_level": {"−1.5 to 0 eV": 0.23, "−0.3 to 0 eV": 0.23, "0 to 0.3 eV": 0.34, "0 to 1.5 eV": 0.41}, "shares_at_the_fermi_level_percent": {"Ca 3d": 31, "Si 3p": 31, "the rest": 38}, "states_at_the_fermi_level_per_eV_per_atom_of_its_element": {"Ca 3d": 0.38, "Si 3p": 0.19}}, "structure": {"cell": {"a": 12.008, "b": 4.371, "c": 14.75, "beta": 95.76}, "sites": [["Ca", "4i", 0.0492, 0, 0.3653], ["Ca", "4i", 0.1362, 0, 0.0943], ["Mg", "4i", 0.1267, 0, 0.8531], ["Mg", "4i", 0.2247, 0, 0.5696], ["Mg", "4i", 0.3245, 0, 0.2949], ["Si", "4i", 0.299, 0, 0.7516], ["Si", "4i", 0.4024, 0, 0.4729], ["Si", "4i", 0.427, 0, 0.0495], ["Si", "4i", 0.4938, 0, 0.7936]], "relaxed_in": "r²SCAN", "starting_structure": "a guess, made by putting other elements into another crystal's structure, and relaxing or resizing it with learned potentials"}, "ground_state": {"method": "r²SCAN", "program": "our DFT code", "energy_above_hull_meV_per_atom": 26, "magnetic_order": "none"}, "notes_on_the_results": {"notes": ["Within 1.5 eV of the Fermi level the density of states, per eV and atom and averaged over about 0.1 eV, is highest (0.48) at the upper end of that range. Within 1.5 eV of the Fermi level it is lowest (0.12) at −0.45 eV."]}, "run_times": {"this_property": ["Our DFT code, r²SCAN single point with density of states, 2 runs (18 atoms, 243 k-points, 1,280-point k-mesh for the density of states): 60 to 73 s each on 16 vCPUs (AMD EPYC).", "Of these, the runs added for the analysis of the shells (methods run: r²SCAN) used 19 vCPU-minutes.", "Of these, the runs added for the analysis of the Fermi level (methods run: r²SCAN) used 16 vCPU-minutes.", "A calculation may also rest on runs that weren't added for it."]}}